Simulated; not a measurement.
{"series": "The wires of CoSi2 (fluorite) along [100]", "what_changes": "the diameter, and with it the cross-section's shape and any surplus element", "about": "These values are gathered from the members' own records, and the series may have further members that aren't given here. A pair of members is compared in the methods that have both. The methods disagree on it if two put it in opposite orders, each by more than any stated margin, and it's otherwise too close to tell if one is within that margin. Signs are counted likewise. A percentage is null where the mean size is within the margin. Agreement between methods doesn't show that they're right.", "quantities": [{"quantity": "the ballistic conductance per area along [100], in 1/(fΩ m²)"}, {"quantity": "the excess energy over the bulk and any surplus element, for the nominal surface, in J/m²", "methods_and_checks": ["Plane-wave DFT in VASP, for perfect, free-standing cuts through the crystal, relaxed in r²SCAN in their shortest repeat, and scaled to each other method's lattice. Sizes are nominal. The ballistic conductance counts the open channels at 300 K, and isn't a resistivity. It hasn't been checked against measurements."], "members": [{"member": "0.42 nm, of Co2Si4", "note": "It has moments in r²SCAN, unlike the bulk in these runs. r²SCAN tends to overestimate a metal's moments, so they may be too large or spurious.", "r²SCAN": 2.31, "PBEsol": 2.42, "RPBE": 1.87}, {"member": "0.60 nm, of Co4Si8", "note": "An atom moved by 0.7 Å from the ideal cut, so this has partly rebuilt itself, and may no longer have the named faces or the crystal's packing. It has moments in r²SCAN, unlike the bulk in these runs. r²SCAN tends to overestimate a metal's moments, so they may be too large or spurious. In r²SCAN two starts ended in different states of the spins, and this is the lowest that we found. In r²SCAN it has a gap, so only thermal carriers conduct, and their number is very unsure, as these functionals usually underestimate gaps. The work function is then counted from within that gap.", "r²SCAN": 2.15, "PBEsol": 2.26, "RPBE": 1.71}, {"member": "0.85 nm, of Co8Si16", "note": "It has moments in r²SCAN, unlike the bulk in these runs. r²SCAN tends to overestimate a metal's moments, so they may be too large or spurious. The methods differ by over half on the largest moment, which is part of their spread. In r²SCAN the conductance changes by over half within 0.1 eV of the chemical potential, so a small error in the levels would move it much. In r²SCAN a start from larger moments didn't settle or gave no result.", "r²SCAN": 2.2, "PBEsol": 2.31, "RPBE": 1.77}, {"member": "1.04 nm, of Co12Si24", "note": "It has moments in r²SCAN, unlike the bulk in these runs. r²SCAN tends to overestimate a metal's moments, so they may be too large or spurious.", "r²SCAN": 2.07, "PBEsol": 2.23, "RPBE": 1.67}, {"member": "1.20 nm, of Co16Si32", "note": "It has moments in r²SCAN, unlike the bulk in these runs. r²SCAN tends to overestimate a metal's moments, so they may be too large or spurious. The methods differ by over half on the largest moment, which is part of their spread. Its moments gain only 19 meV, on few k-points, and weren't checked on denser ones, which removed some such gains in other wires.", "r²SCAN": 2.17, "PBEsol": 2.26, "RPBE": 1.71}, {"member": "1.64 nm, of Co30Si60", "note": "An atom moved by 0.7 Å from the ideal cut, so this has partly rebuilt itself, and may no longer have the named faces or the crystal's packing.", "r²SCAN": 2.18, "PBEsol": 2.24, "RPBE": 1.71}], "agreement": {"margin": 0.03, "all methods": {"on_each_member's_sign": {"agree": 6, "disagree": 0}, "on_each_pair's_order": {"agree": 7, "disagree": 0, "too_close_to_tell": 8}}, "PBEsol against r²SCAN": {"on_each_member's_sign": {"agree": 6, "disagree": 0}, "on_each_pair's_order": {"agree": 7, "disagree": 0, "too_close_to_tell": 8}, "mean_difference": 0.107, "mean_absolute_difference_as_percent_of_the_mean_size": 4.9, "mean_absolute_difference_in_changes_between_members_as_percent_of_their_mean_size": 41.2}, "RPBE against r²SCAN": {"on_each_member's_sign": {"agree": 6, "disagree": 0}, "on_each_pair's_order": {"agree": 10, "disagree": 0, "too_close_to_tell": 5}, "mean_difference": -0.44, "mean_absolute_difference_as_percent_of_the_mean_size": 20.2, "mean_absolute_difference_in_changes_between_members_as_percent_of_their_mean_size": 32.4}}}]}